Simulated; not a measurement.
{"material": "R-3m LaCuO₂(01-12) on P-4m2 AlInP₂(100) [zincblende (110)]", "family": "junctions of semiconductors and insulators", "design": {"substrate": "AlInP2", "film": "LaCuO2", "fit": 1}, "method": "One abrupt interface between two stoichiometric slabs in vacuum, at 0 K, with the film strained to the substrate. Indices are on the axes of each space group's standard setting. Each crystal was relaxed beforehand in r²SCAN+rVV10 in VASP. The learned potential PET-MAD ranked its faces and endings, and with D3 chose the arrangement, and but for magnetic metals and some other magnets set the film's thinning and inner displacements and each slab's far face, which DFT holds as they are. r²SCAN+rVV10 in our DFT code (PAW, 480 eV, dipole correction) relaxed up to 6 Å on each side of the interface, and the same atoms of each slab alone, for up to three pairs of endings. The values are those of the pair with the highest work of separation less the cost of its two cuts, which is the potential's less what the bare slabs gain in DFT. Band edges are those of the unstrained bulk crystals in HSE06, plus any spin–orbit shift from r²SCAN in VASP, lined up by the atoms' potentials in each slab's middle, and followed to the interface along any field there.", "check_against_measurements": {"summary": "The valence offsets were compared with published measurements on 103 pairs, whatever face was measured, and the conduction offsets on 40, many of them derived from measured gaps. They were 0.91 and 0.93 eV off (root mean square). Half of the valence offsets were within 0.38 eV, but 19 missed by over 1 eV, and the worst by 3.9 eV. Sorted afterwards, those with a face that is said to be made neutral by a partly filled plane, or with a warning of a field, did no better than predicting no change, and those with a gap of over 6 eV were about 1.2 eV off. The work and the dipole are unchecked. About a fifth of the library was added after this comparison: most of its magnets, ordered alloys and semimetals, every crystal of over 24 atoms, and those with Pr, Nd or a noble gas.", "properties": {"valence offset": {"bar": "missed, with a mean error in a change of 0.92 eV, against a bar of 0.35 and 1.76 for predicting no change", "least_change_taken_as_resolved": "0.95 eV"}, "conduction offset": {"bar": "missed, with a mean error in a change of 0.70 eV, against a bar of 0.35 and 1.42 for predicting no change", "least_change_taken_as_resolved": "0.95 eV"}}}, "known_limit": "Our DFT code often warns that a k-mesh, which is shifted off Γ, lacks the crystal's symmetry. For 107 bulk crystals with that warning, the HSE06 gaps were within 0.1 eV of VASP's. Its effect on the slabs is untested.", "warnings": ["Under this face, AlInP₂'s ordered cell has planes with unlike shares of In and Al, where a random alloy's are alike. So its bare levels and the values belong to this ordering and ending, and needn't be the alloy's.", "AlInP₂ is a small ordered cell, which stands for a crystal whose mixed atoms are usually disordered. Its gap and band edges may differ from a random one's by a few tenths of an eV.", "Nothing tests how far the two crystals would react in time, or whether this interface could be grown. Other faces, endings or oxygen contents can give very different values."], "caution": "Some of these results are doubtful; see the notes after them.", "substrate": {"formula": "AlInP2", "space_group": "P-4m2", "lattice_lengths_A": [4.0, 4.0, 5.688], "face": "(100)", "cells_in_the_ending": 1, "outer_planes_before_relaxing": "AlP, InP at 2.0 Å", "on_the_relaxed_bare_face": "each element's outermost atom lies at a depth of 0.0 Å for P, 0.7 Å for Al and 2.1 Å for In", "hse06_gap_eV": 2.19, "r2scan_rvv10_gap_without_spin_orbit_coupling_eV": 1.84, "spin_orbit_coupling_included": true, "bare_ionisation_energy_eV": 5.95, "bare_electron_affinity_eV": 3.76}, "film": {"formula": "LaCuO2", "space_group": "R-3m", "lattice_lengths_A": [3.832, 3.832, 16.906], "face": "(01-12)", "cells_in_the_ending": 1, "outer_planes_before_relaxing": "O, LaCu at 0.7 Å, O at 1.3 Å", "on_the_relaxed_bare_face": "each element's outermost atom lies at a depth of 0.0 Å for O, 0.6 Å for La and 0.6 Å for Cu", "note": "The lattice lengths are the unstrained crystal's, and the bare levels the strained film's.", "hse06_gap_eV": 3.82, "r2scan_rvv10_gap_without_spin_orbit_coupling_eV": 2.72, "spin_orbit_coupling_included": true, "bare_ionisation_energy_eV": 5.39, "bare_electron_affinity_eV": 1.57}, "fit": "6 cells of LaCuO₂(01-12) on 6 of AlInP₂(100), with [2-1-10] along [001], in 136.5 Å² and 264 atoms; the film is strained by −0.9% and −1.0% in the plane and +1.0% along its normal", "values": {"valence_offset_eV": -0.86, "conduction_offset_eV": 0.77, "work_of_separation_J_per_m2": 0.87, "shortest_distance_across_A": 1.76, "interface_dipole_eV": -1.42, "alignment": "straddling (type I), with the lower conduction edge in AlInP₂ and the higher valence edge in AlInP₂"}, "standard_errors": {}, "definitions": {"valence_offset_eV": "The film's valence edge less the substrate's.", "conduction_offset_eV": "The film's conduction edge less the substrate's.", "work_of_separation_J_per_m2": "The energy to part the interface into two relaxed slabs, with the film still strained.", "shortest_distance_across_A": "The shortest distance between an atom of the substrate and one of the film.", "interface_dipole_eV": "How far joining raises the film's levels against the substrate's, from where a common vacuum level puts them."}, "search": ["the learned potential PET-MAD, with D3's dispersion, relaxed 32 placings of 2 pairs of endings, and has a work of separation of 0.90 J/m² for this one", "AlInP₂ ends, before relaxing and in one cell of its face, in AlP, InP at 2.0 Å", "LaCuO₂ ends, before relaxing and in one cell of its face, in O, LaCu at 0.7 Å, O at 1.3 Å", "AlInP₂'s indices are on its ordered cell's axes, and its (100) is the (110) face of its parent zincblende"], "other_endings": ["in the same DFT with AlInP₂ ending in InP, AlP at 2.0 Å, which ranks 0.30 J/m² behind: valence offset −0.48 eV, conduction offset +1.15 eV, dipole −0.87 eV and work of separation 0.58 J/m², with a bare ionisation energy of 5.78 eV for AlInP₂ and O–In nearest across (its joined cell's furthest atom, of O, moved 0.99 Å)"], "bonding": "shortest distance across 1.76 Å (O–Al, the film's atom first); contacts within 1.17 times their covalent radii and 0.7 Å of both atoms' shortest: O–Al 2.2 per nm² at 1.76–1.78 Å, Cu–P 0.7 per nm² at 2.15 Å, La–P 5.1 per nm² at 3.00–3.46 Å, La–Al 1.5 per nm² at 3.58–3.72 Å", "structure": {"cell_A": [[0.0, 11.376, 0.0], [-11.999, 0.0, 0.0], [0.0, 0.0, 50.4]], "symbols": "In P Al P In P Al P In P Al P In P Al P In P Al P In P Al P In P Al P In P Al P In P Al P In P Al P In P Al P In P Al P In P Al P In P Al P In P Al P In P Al P In P Al P In P Al P In P Al P In P Al P In P Al P In P Al P In P Al P In P Al P In P Al P In P Al P In P Al P In P Al P In P Al P In P Al P O La Cu O O La Cu O O La Cu O O La Cu O O La Cu O O La Cu O O La Cu O O La Cu O O La Cu O O La Cu O O La Cu O O La Cu O O La Cu O O La Cu O O La Cu O O La Cu O O La Cu O O La Cu O O La Cu O O La Cu O O La Cu O O La Cu O O La Cu O O La Cu O O La Cu O O La Cu O O La Cu O O La Cu O O La Cu O O La Cu O O La Cu O O La Cu O O La Cu O O La Cu O O La Cu O O La Cu O", "substrate_atoms": 120, "positions_from_the_learned_potential_A": [[-8.01, 10.95, 7.34], [-6.0, 3.94, 6.76], [-6.0, 2.82, 8.84], [-8.0, 1.53, 8.89], [-8.0, 11.36, 10.93], [-6.0, 4.11, 10.89], [-6.0, 2.84, 12.9], [-8.0, 1.55, 12.9], [-8.0, 0.0, 14.9], [-6.0, 4.14, 14.9], [-6.0, 2.84, 16.9], [-8.0, 1.55, 16.9], [-8.0, 0.0, 18.9], [-6.0, 4.14, 18.9], [-6.01, 2.81, 20.84], [-8.01, 1.53, 20.91], [-8.08, 11.34, 22.92], [-6.01, 4.17, 22.77], [-6.05, 2.43, 24.29], [-8.06, 1.52, 24.92], [-8.01, 5.27, 7.34], [-6.0, 9.63, 6.76], [-6.0, 8.51, 8.84], [-8.0, 7.22, 8.89], [-8.0, 5.67, 10.93], [-6.0, 9.79, 10.89], [-6.0, 8.53, 12.9], [-8.0, 7.24, 12.9], [-8.0, 5.69, 14.9], [-6.0, 9.83, 14.9], [-6.0, 8.53, 16.9], [-8.0, 7.24, 16.9], [-8.0, 5.69, 18.9], [-6.0, 9.83, 18.9], [-6.01, 8.49, 20.82], [-8.02, 7.24, 20.92], [-8.01, 5.71, 22.97], [-6.02, 9.87, 22.73], [-6.0, 8.15, 24.25], [-7.86, 7.1, 25.13], [-4.01, 10.95, 7.34], [-2.0, 3.94, 6.76], [-2.0, 2.82, 8.84], [-4.0, 1.53, 8.89], [-4.0, 11.36, 10.93], [-2.0, 4.11, 10.89], [-2.0, 2.84, 12.9], [-4.0, 1.55, 12.9], [-4.0, 0.0, 14.9], [-2.0, 4.14, 14.9], [-2.0, 2.84, 16.9], [-4.0, 1.55, 16.9], [-4.0, 0.0, 18.9], [-2.0, 4.14, 18.9], [-1.98, 2.83, 20.91], [-3.99, 1.54, 20.9], [-3.99, 11.36, 22.91], [-2.0, 4.03, 22.96], [-2.21, 2.79, 25.06], [-4.15, 1.32, 25.04], [-4.01, 5.27, 7.34], [-2.0, 9.63, 6.76], [-2.0, 8.51, 8.84], [-4.0, 7.22, 8.89], [-4.0, 5.67, 10.93], [-2.0, 9.79, 10.89], [-2.0, 8.53, 12.9], [-4.0, 7.24, 12.9], [-4.0, 5.69, 14.9], [-2.0, 9.83, 14.9], [-2.0, 8.53, 16.9], [-4.0, 7.24, 16.9], [-4.0, 5.69, 18.9], [-2.0, 9.83, 18.9], [-1.98, 8.55, 20.9], [-3.98, 7.24, 20.91], [-3.93, 5.6, 22.87], [-1.92, 9.92, 22.89], [-1.98, 8.25, 24.51], [-4.0, 7.13, 24.91], [-0.01, 10.95, 7.34], [-10.0, 3.94, 6.76], [-10.0, 2.82, 8.84], [-0.0, 1.53, 8.89], [-12.0, 11.36, 10.93], [-10.0, 4.11, 10.89], [-10.0, 2.84, 12.9], [0.0, 1.55, 12.9], [0.0, 0.0, 14.9], [-10.0, 4.14, 14.9], [-10.0, 2.84, 16.9], [0.0, 1.55, 16.9], [0.0, 0.0, 18.9], [-10.0, 4.14, 18.9], [-10.0, 2.83, 20.87], [-11.98, 1.52, 20.95], [-11.94, 0.21, 23.17], [-10.0, 4.19, 22.8], [-9.9, 3.04, 24.83], [-11.97, 1.72, 25.22], [-0.01, 5.27, 7.34], [-10.0, 9.63, 6.76], [-10.0, 8.51, 8.84], [-0.0, 7.22, 8.89], [-12.0, 5.67, 10.93], [-10.0, 9.79, 10.89], [-10.0, 8.53, 12.9], [0.0, 7.24, 12.9], [0.0, 5.69, 14.9], [-10.0, 9.83, 14.9], [-10.0, 8.53, 16.9], [0.0, 7.24, 16.9], [0.0, 5.69, 18.9], [-10.0, 9.83, 18.9], [-10.04, 8.54, 20.92], [-0.02, 7.21, 20.93], [-0.05, 5.63, 22.95], [-10.06, 9.83, 22.95], [-9.91, 8.41, 24.85], [-12.0, 7.14, 24.98], [-6.61, 3.16, 43.64], [-5.4, 5.06, 43.13], [-8.27, 3.17, 43.01], [-9.98, 6.95, 42.47], [-5.47, 5.06, 40.78], [-10.11, 3.16, 40.08], [-7.13, 5.06, 40.08], [-8.78, 5.06, 39.39], [-10.25, 3.15, 37.65], [-8.91, 5.06, 36.96], [-5.91, 3.17, 36.96], [-7.57, 6.97, 36.28], [-9.05, 5.05, 34.53], [-7.7, 3.17, 33.84], [-10.71, 5.06, 33.84], [-6.37, 5.08, 33.16], [-7.78, 3.18, 31.43], [-6.55, 5.06, 30.66], [-9.5, 3.23, 31.03], [-11.17, 6.99, 30.14], [-6.51, 4.97, 28.07], [-10.68, 3.04, 28.04], [-8.0, 4.64, 27.02], [-9.59, 4.14, 26.2], [-0.61, 3.16, 43.64], [-11.4, 5.06, 43.13], [-2.27, 3.17, 43.01], [-3.98, 6.95, 42.47], [-11.47, 5.06, 40.78], [-4.11, 3.16, 40.08], [-1.13, 5.06, 40.08], [-2.78, 5.06, 39.39], [-4.25, 3.15, 37.65], [-2.91, 5.06, 36.96], [-11.91, 3.17, 36.96], [-1.57, 6.97, 36.28], [-3.05, 5.05, 34.53], [-1.7, 3.17, 33.84], [-4.71, 5.06, 33.84], [-0.37, 5.08, 33.16], [-1.85, 3.16, 31.45], [-0.6, 5.08, 30.72], [-3.52, 3.22, 30.83], [-5.23, 6.95, 29.96], [-0.14, 5.11, 28.32], [-4.88, 3.07, 27.75], [-1.56, 4.53, 27.37], [-2.84, 3.76, 26.39], [-6.61, 6.95, 43.64], [-5.4, 8.85, 43.13], [-8.27, 6.96, 43.01], [-9.98, 10.75, 42.47], [-5.47, 8.85, 40.78], [-10.11, 6.95, 40.08], [-7.13, 8.85, 40.08], [-8.78, 8.85, 39.39], [-10.25, 6.95, 37.65], [-8.91, 8.86, 36.96], [-5.91, 6.96, 36.96], [-7.57, 10.76, 36.28], [-9.05, 8.84, 34.53], [-7.7, 6.96, 33.84], [-10.71, 8.85, 33.84], [-6.37, 8.87, 33.16], [-7.84, 6.95, 31.42], [-6.57, 8.88, 30.72], [-9.52, 6.97, 30.84], [-11.19, 10.68, 30.08], [-6.7, 8.94, 28.24], [-10.98, 7.0, 27.8], [-8.25, 9.03, 27.33], [-9.91, 9.06, 26.51], [-0.61, 6.95, 43.64], [-11.4, 8.85, 43.13], [-2.27, 6.96, 43.01], [-3.98, 10.75, 42.47], [-11.47, 8.85, 40.78], [-4.11, 6.95, 40.08], [-1.13, 8.85, 40.08], [-2.78, 8.85, 39.39], [-4.25, 6.95, 37.65], [-2.91, 8.86, 36.96], [-11.91, 6.96, 36.96], [-1.57, 10.76, 36.28], [-3.05, 8.84, 34.53], [-1.7, 6.96, 33.84], [-4.71, 8.85, 33.84], [-0.37, 8.87, 33.16], [-1.93, 6.97, 31.41], [-0.57, 8.87, 30.72], [-3.58, 6.97, 30.71], [-5.21, 10.68, 30.12], [-0.36, 8.75, 28.22], [-5.43, 7.09, 27.62], [-2.11, 8.77, 27.76], [-3.89, 8.8, 27.57], [-6.61, 10.74, 43.64], [-5.4, 1.27, 43.13], [-8.27, 10.75, 43.01], [-9.98, 3.16, 42.47], [-5.47, 1.27, 40.78], [-10.11, 10.75, 40.08], [-7.13, 1.27, 40.08], [-8.78, 1.26, 39.39], [-10.25, 10.74, 37.65], [-8.91, 1.27, 36.96], [-5.91, 10.75, 36.96], [-7.57, 3.18, 36.28], [-9.05, 1.26, 34.53], [-7.7, 10.75, 33.84], [-10.71, 1.27, 33.84], [-6.37, 1.28, 33.16], [-7.86, 10.78, 31.41], [-6.5, 1.27, 30.67], [-9.54, 10.71, 30.79], [-11.15, 3.23, 30.39], [-6.42, 1.35, 28.31], [-11.09, 10.91, 27.65], [-7.82, 1.28, 27.04], [-9.55, 1.09, 27.97], [-0.61, 10.74, 43.64], [-11.4, 1.27, 43.13], [-2.27, 10.75, 43.01], [-3.98, 3.16, 42.47], [-11.47, 1.27, 40.78], [-4.11, 10.75, 40.08], [-1.13, 1.27, 40.08], [-2.78, 1.26, 39.39], [-4.25, 10.74, 37.65], [-2.91, 1.27, 36.96], [-11.91, 10.75, 36.96], [-1.57, 3.18, 36.28], [-3.05, 1.26, 34.53], [-1.7, 10.75, 33.84], [-4.71, 1.27, 33.84], [-0.37, 1.28, 33.16], [-1.86, 10.76, 31.44], [-0.48, 1.25, 30.81], [-3.55, 10.72, 30.82], [-5.15, 3.26, 30.1], [-0.26, 1.4, 28.44], [-5.04, 10.81, 27.71], [-2.01, 1.31, 28.16], [-3.75, 1.18, 28.27]], "relaxed_positions_A": [[-8.01, 10.95, 7.34], [-6.0, 3.94, 6.76], [-6.0, 2.82, 8.84], [-8.0, 1.53, 8.89], [-8.0, 11.36, 10.93], [-6.0, 4.11, 10.89], [-6.0, 2.84, 12.9], [-8.0, 1.55, 12.9], [-8.0, 0.0, 14.9], [-6.0, 4.14, 14.9], [-6.0, 2.84, 16.9], [-8.0, 1.55, 16.9], [-8.0, 0.0, 18.9], [-6.0, 4.14, 18.9], [-6.01, 2.81, 20.85], [-8.01, 1.52, 20.92], [-8.08, 11.34, 22.94], [-6.01, 4.15, 22.79], [-6.03, 2.37, 24.28], [-8.05, 1.5, 24.94], [-8.01, 5.27, 7.34], [-6.0, 9.63, 6.76], [-6.0, 8.51, 8.84], [-8.0, 7.22, 8.89], [-8.0, 5.67, 10.93], [-6.0, 9.79, 10.89], [-6.0, 8.53, 12.9], [-8.0, 7.24, 12.9], [-8.0, 5.69, 14.9], [-6.0, 9.83, 14.9], [-6.0, 8.53, 16.9], [-8.0, 7.24, 16.9], [-8.0, 5.69, 18.9], [-6.0, 9.83, 18.9], [-6.01, 8.49, 20.82], [-8.02, 7.23, 20.93], [-8.01, 5.7, 22.97], [-6.02, 9.86, 22.74], [-5.99, 8.12, 24.23], [-7.88, 7.11, 25.13], [-4.01, 10.95, 7.34], [-2.0, 3.94, 6.76], [-2.0, 2.82, 8.84], [-4.0, 1.53, 8.89], [-4.0, 11.36, 10.93], [-2.0, 4.11, 10.89], [-2.0, 2.84, 12.9], [-4.0, 1.55, 12.9], [-4.0, 0.0, 14.9], [-2.0, 4.14, 14.9], [-2.0, 2.84, 16.9], [-4.0, 1.55, 16.9], [-4.0, 0.0, 18.9], [-2.0, 4.14, 18.9], [-1.98, 2.83, 20.92], [-3.99, 1.54, 20.9], [-3.99, 11.35, 22.9], [-2.0, 4.02, 22.97], [-2.22, 2.77, 25.07], [-4.14, 1.28, 25.05], [-4.01, 5.27, 7.34], [-2.0, 9.63, 6.76], [-2.0, 8.51, 8.84], [-4.0, 7.22, 8.89], [-4.0, 5.67, 10.93], [-2.0, 9.79, 10.89], [-2.0, 8.53, 12.9], [-4.0, 7.24, 12.9], [-4.0, 5.69, 14.9], [-2.0, 9.83, 14.9], [-2.0, 8.53, 16.9], [-4.0, 7.24, 16.9], [-4.0, 5.69, 18.9], [-2.0, 9.83, 18.9], [-1.98, 8.55, 20.9], [-3.98, 7.23, 20.91], [-3.94, 5.6, 22.87], [-1.93, 9.9, 22.91], [-2.01, 8.24, 24.55], [-4.02, 7.09, 24.94], [-0.01, 10.95, 7.34], [-10.0, 3.94, 6.76], [-10.0, 2.82, 8.84], [-0.0, 1.53, 8.89], [-12.0, 11.36, 10.93], [-10.0, 4.11, 10.89], [-10.0, 2.84, 12.9], [0.0, 1.55, 12.9], [0.0, 0.0, 14.9], [-10.0, 4.14, 14.9], [-10.0, 2.84, 16.9], [0.0, 1.55, 16.9], [0.0, 0.0, 18.9], [-10.0, 4.14, 18.9], [-10.01, 2.84, 20.88], [-11.99, 1.51, 20.96], [-11.95, 0.2, 23.17], [-10.0, 4.19, 22.82], [-9.9, 3.03, 24.86], [-11.98, 1.7, 25.24], [-0.01, 5.27, 7.34], [-10.0, 9.63, 6.76], [-10.0, 8.51, 8.84], [-0.0, 7.22, 8.89], [-12.0, 5.67, 10.93], [-10.0, 9.79, 10.89], [-10.0, 8.53, 12.9], [0.0, 7.24, 12.9], [0.0, 5.69, 14.9], [-10.0, 9.83, 14.9], [-10.0, 8.53, 16.9], [0.0, 7.24, 16.9], [0.0, 5.69, 18.9], [-10.0, 9.83, 18.9], [-10.03, 8.54, 20.92], [-0.02, 7.21, 20.93], [-0.06, 5.64, 22.96], [-10.07, 9.82, 22.96], [-9.92, 8.42, 24.87], [-12.01, 7.15, 24.99], [-6.52, 3.17, 43.7], [-5.31, 5.07, 43.19], [-8.18, 3.18, 43.06], [-9.89, 6.97, 42.53], [-5.38, 5.07, 40.83], [-10.03, 3.18, 40.14], [-7.04, 5.07, 40.13], [-8.7, 5.07, 39.44], [-10.16, 3.17, 37.7], [-8.82, 5.08, 37.02], [-5.82, 3.18, 37.02], [-7.49, 6.99, 36.34], [-8.96, 5.06, 34.58], [-7.62, 3.18, 33.9], [-10.62, 5.08, 33.9], [-6.28, 5.09, 33.22], [-7.74, 3.19, 31.48], [-6.5, 5.07, 30.72], [-9.46, 3.27, 31.05], [-11.13, 7.0, 30.18], [-6.52, 4.98, 28.1], [-10.7, 3.05, 28.06], [-8.0, 4.63, 27.06], [-9.58, 4.11, 26.23], [-0.52, 3.17, 43.7], [-11.31, 5.07, 43.19], [-2.18, 3.18, 43.06], [-3.89, 6.97, 42.53], [-11.38, 5.07, 40.83], [-4.03, 3.18, 40.14], [-1.04, 5.07, 40.13], [-2.7, 5.07, 39.44], [-4.16, 3.17, 37.7], [-2.82, 5.08, 37.02], [-11.82, 3.18, 37.02], [-1.49, 6.99, 36.34], [-2.96, 5.06, 34.58], [-1.62, 3.18, 33.9], [-4.62, 5.08, 33.9], [-0.29, 5.09, 33.22], [-1.82, 3.17, 31.5], [-0.57, 5.09, 30.77], [-3.47, 3.22, 30.84], [-5.19, 6.97, 29.97], [-0.19, 5.12, 28.33], [-4.91, 3.07, 27.76], [-1.59, 4.51, 27.38], [-2.88, 3.74, 26.39], [-6.52, 6.96, 43.7], [-5.31, 8.86, 43.19], [-8.18, 6.97, 43.06], [-9.89, 10.76, 42.53], [-5.38, 8.86, 40.83], [-10.03, 6.97, 40.14], [-7.04, 8.87, 40.13], [-8.7, 8.86, 39.44], [-10.16, 6.96, 37.7], [-8.82, 8.87, 37.02], [-5.82, 6.97, 37.02], [-7.49, 10.78, 36.34], [-8.96, 8.86, 34.58], [-7.62, 6.97, 33.9], [-10.62, 8.87, 33.9], [-6.28, 8.88, 33.22], [-7.82, 6.96, 31.47], [-6.52, 8.9, 30.77], [-9.49, 6.97, 30.86], [-11.15, 10.68, 30.11], [-6.73, 8.96, 28.27], [-11.03, 7.02, 27.82], [-8.29, 9.04, 27.38], [-9.93, 9.06, 26.53], [-0.52, 6.96, 43.7], [-11.31, 8.86, 43.19], [-2.18, 6.97, 43.06], [-3.89, 10.76, 42.53], [-11.38, 8.86, 40.83], [-4.03, 6.97, 40.14], [-1.04, 8.87, 40.13], [-2.7, 8.86, 39.44], [-4.16, 6.96, 37.7], [-2.82, 8.87, 37.02], [-11.82, 6.97, 37.02], [-1.49, 10.78, 36.34], [-2.96, 8.86, 34.58], [-1.62, 6.97, 33.9], [-4.62, 8.87, 33.9], [-0.29, 8.88, 33.22], [-1.91, 6.99, 31.46], [-0.54, 8.89, 30.77], [-3.55, 6.99, 30.72], [-5.16, 10.7, 30.15], [-0.41, 8.77, 28.26], [-5.48, 7.11, 27.63], [-2.16, 8.79, 27.79], [-3.91, 8.82, 27.52], [-6.52, 10.76, 43.7], [-5.31, 1.28, 43.19], [-8.18, 10.76, 43.06], [-9.89, 3.18, 42.53], [-5.38, 1.28, 40.83], [-10.03, 10.76, 40.14], [-7.04, 1.28, 40.13], [-8.7, 1.28, 39.44], [-10.16, 10.75, 37.7], [-8.82, 1.29, 37.02], [-5.82, 10.76, 37.02], [-7.49, 3.19, 36.34], [-8.96, 1.27, 34.58], [-7.62, 10.77, 33.9], [-10.62, 1.28, 33.9], [-6.28, 1.3, 33.22], [-7.84, 10.79, 31.46], [-6.46, 1.29, 30.71], [-9.5, 10.71, 30.81], [-11.11, 3.27, 30.42], [-6.46, 1.36, 28.34], [-11.1, 10.92, 27.68], [-7.89, 1.22, 27.07], [-9.55, 1.1, 28.07], [-0.52, 10.76, 43.7], [-11.31, 1.28, 43.19], [-2.18, 10.76, 43.06], [-3.89, 3.18, 42.53], [-11.38, 1.28, 40.83], [-4.03, 10.76, 40.14], [-1.04, 1.28, 40.13], [-2.7, 1.28, 39.44], [-4.16, 10.75, 37.7], [-2.82, 1.29, 37.02], [-11.82, 10.76, 37.02], [-1.49, 3.19, 36.34], [-2.96, 1.27, 34.58], [-1.62, 10.77, 33.9], [-4.62, 1.28, 33.9], [-0.29, 1.3, 33.22], [-1.83, 10.78, 31.49], [-0.41, 1.27, 30.86], [-3.5, 10.74, 30.83], [-5.1, 3.27, 30.13], [-0.28, 1.42, 28.48], [-5.07, 10.84, 27.72], [-2.03, 1.33, 28.25], [-3.77, 1.2, 28.29]], "largest_force_eV_per_A": 0.017}, "notes_on_the_results": {"warnings": ["The joined cell has rearranged, moving an atom of O in LaCuO₂ by 1.8 Å, and another search could end elsewhere."]}, "run_times": ["structure search with the learned potential PET-MAD and D3 (264 atoms): 510 s on 16 vCPUs (Intel Xeon).", "r²SCAN+rVV10 potentials and edges of a bulk crystal in our DFT code, 2 runs (4 atoms): 5 to 9 s each on 16 vCPUs (AMD EPYC, Intel Xeon).", "HSE06 band edges of a bulk crystal in our DFT code, 2 runs (4 atoms): 7 s each on 16 vCPUs (AMD EPYC).", "r²SCAN+rVV10 relaxation of a slab in our DFT code, 5 runs (120 to 264 atoms): 95 to 2,513 s each on 16 vCPUs (Intel Xeon).", "r²SCAN+rVV10 single point of a slab in our DFT code, 5 runs (120 to 264 atoms): 84 to 604 s each on 16 vCPUs (Intel Xeon)."]}